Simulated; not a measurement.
{"material": "Pnnm NiSb₂(110) on F-43m ZnSe(110)", "family": "metals on semiconductors and insulators", "design": {"substrate": "ZnSe", "film": "NiSb2", "fit": 1}, "method": "One abrupt interface between two stoichiometric slabs in vacuum, at 0 K, with the film strained to the substrate. Indices are on the axes of each space group's standard setting. Each crystal was relaxed beforehand in r²SCAN+rVV10 in VASP. The learned potential PET-MAD ranked its faces and endings, and with D3 chose the arrangement, and but for magnetic metals and some other magnets set the film's thinning and inner displacements and each slab's far face, which DFT holds as they are. r²SCAN+rVV10 in our DFT code (PAW, 480 eV, dipole correction) relaxed up to 6 Å on each side of the interface, and the same atoms of each slab alone, for up to three pairs of endings. The values are those of the pair with the highest work of separation less the cost of its two cuts, which is the potential's less what the bare slabs gain in DFT. Band edges are those of the unstrained bulk crystals in HSE06, plus any spin–orbit shift from r²SCAN in VASP, lined up by the atoms' potentials in each slab's middle, and followed to the interface along any field there.", "check_against_measurements": {"summary": "The barriers were compared with published measurements on 249 pairs, whatever face was measured and with a pair's two barriers related by its measured gap, and were 0.45 eV off for electrons and 0.53 for holes (root mean square), with the largest misses on wide gaps. Their differences between two substrates under one metal beat predicting none, though for electrons only narrowly without the gaps of over 5 eV, but those between two metals on one substrate didn't: they were 0.44 eV off against 0.38, though 70% of those measured at 0.2 eV or more had the right sign. The works were compared with those of 62 pairs, mostly from liquid drops on ceramics or glass and then raised by 28% (the median by which the solid metals' calculated surface energies exceed their liquids' measured surface tensions), and were 0.76 J/m² too high on average, most of all on nitrides, SiC and diamond, and their differences were worse than predicting none (1.04 against 0.54 J/m²). The dipole is unchecked. Where two metals' barriers were calculated to differ by 0.65 eV or more, the measured difference was typically a third of that, so a ranking of metals is the calculation's, and may not hold in real contacts. The 25 electron barriers that were calculated at 0.6 eV or less, with 1.5 eV or more for holes, were 0.5 eV too low on average. About a fifth of the library was added after this comparison: most of its magnets, ordered alloys and semimetals, every crystal of over 24 atoms, and those with Pr, Nd or a noble gas. Eleven electron barriers with those metals, seven of them Cr's, were then 0.77 eV off, or 0.43 without Cr on BN, which was 2.2 eV too low. Three more were stopped unfinished.", "properties": {"electron barrier": {"bar": "missed, with an error in a change of substrate of 0.63 eV, against a bar of 0.40 and 1.31 for predicting no change", "least_change_taken_as_resolved": "0.65 eV"}, "hole barrier": {"bar": "missed, with an error in a change of substrate of 0.80 eV, against a bar of 0.40 and 1.71 for predicting no change", "least_change_taken_as_resolved": "0.8 eV"}}, "failed": {"a barrier's change between two metals on one substrate": "an error of 0.44 eV, against a bar of 0.40 and 0.38 for predicting no change", "work of separation": "an error in a change of 1.04 J/m², against a bar of 0.45 and 0.54 for predicting no change"}}, "known_limit": "Against measurements of liquid metals on crystals with a gap, this method's works of separation did worse than predicting no change. They are those of ideal, clean faces, and can be many times the measured ones, above all on diamond, SiC and nitrides. Our DFT code often warns that a k-mesh, which is shifted off Γ, lacks the crystal's symmetry. For 107 bulk crystals with that warning, the HSE06 gaps were within 0.1 eV of VASP's. Its effect on the slabs is untested.", "warnings": ["Nothing tests how far the two crystals would react in time, or whether this interface could be grown. Other faces, endings or oxygen contents can give very different values."], "substrate": {"formula": "ZnSe", "space_group": "F-43m", "lattice_lengths_A": [5.645, 5.645, 5.645], "face": "(110)", "cells_in_the_ending": 1, "outer_planes_before_relaxing": "ZnSe, ZnSe at 2.0 Å", "on_the_relaxed_bare_face": "each element's outermost atom lies at a depth of 0.0 Å for Se and 0.6 Å for Zn", "hse06_gap_eV": 2.34, "r2scan_rvv10_gap_without_spin_orbit_coupling_eV": 1.87, "spin_orbit_coupling_included": true, "bare_ionisation_energy_eV": 6.18, "bare_electron_affinity_eV": 3.84}, "film": {"formula": "NiSb2", "space_group": "Pnnm", "lattice_lengths_A": [5.172, 6.294, 3.848], "face": "(110)", "cells_in_the_ending": 1, "outer_planes_before_relaxing": "Sb, Ni₂ at 0.6 Å, Sb at 1.1 Å, Sb at 2.2 Å", "on_the_relaxed_bare_face": "each element's outermost atom lies at a depth of 0.0 Å for Sb and 0.7 Å for Ni", "note": "The lattice lengths are the unstrained crystal's, and the bare levels the strained film's.", "bare_work_function_eV": 4.75}, "fit": "3 cells of NiSb₂(110) on 4 of ZnSe(110), with [1-10] along [1-10], in 90.1 Å² and 134 atoms; the film is strained by −2.0% and −2.2% in the plane and +1.5% along its normal", "values": {"electron_barrier_eV": 0.86, "hole_barrier_eV": 1.49, "work_of_separation_J_per_m2": 0.53, "shortest_distance_across_A": 2.39, "interface_dipole_eV": 0.06}, "standard_errors": {}, "definitions": {"electron_barrier_eV": "The substrate's conduction edge less the Fermi level.", "hole_barrier_eV": "The Fermi level less the substrate's valence edge.", "work_of_separation_J_per_m2": "The energy to part the interface into two relaxed slabs, with the film still strained.", "shortest_distance_across_A": "The shortest distance between an atom of the substrate and one of the film.", "interface_dipole_eV": "How far joining raises the film's levels against the substrate's, from where a common vacuum level puts them."}, "search": ["the learned potential PET-MAD, with D3's dispersion, relaxed 30 placings of 3 pairs of endings, and has a work of separation of 0.63 J/m² for this one", "ZnSe ends, before relaxing and in one cell of its face, in ZnSe, ZnSe at 2.0 Å", "NiSb₂ ends, before relaxing and in one cell of its face, in Sb, Ni₂ at 0.6 Å, Sb at 1.1 Å, Sb at 2.2 Å"], "other_endings": ["in the same DFT with NiSb₂ ending in Sb, Sb at 1.1 Å, Ni₂ at 1.7 Å, Sb at 2.2 Å, which ranks 0.06 J/m² behind: electron barrier 1.24 eV, hole barrier 1.10 eV, dipole −0.41 eV and work of separation 0.41 J/m², with a bare work function of 4.67 eV for NiSb₂ and Sb–Zn nearest across (its joined cell's furthest atom, of Sb, moved 0.96 Å)", "in the same DFT with NiSb₂ ending in Sb, Sb at 0.6 Å, Sb at 1.8 Å, Ni₂ at 2.3 Å, which ranks 0.17 J/m² behind: electron barrier 1.49 eV, hole barrier 0.85 eV, dipole −0.72 eV and work of separation 0.32 J/m², with a bare work function of 4.61 eV for NiSb₂ and Sb–Zn nearest across (its joined cell's furthest atom, of Sb, moved 0.57 Å; less sure, for a rearranged bare slab)"], "bonding": "shortest distance across 2.39 Å (Ni–Se, the film's atom first); contacts within 1.17 times their covalent radii and 0.7 Å of both atoms' shortest: Ni–Se 3.3 per nm² at 2.39–2.74 Å, Ni–Zn 1.1 per nm² at 2.52 Å, Sb–Zn 3.3 per nm² at 2.62–2.82 Å, Sb–Se 1.1 per nm² at 2.63 Å", "structure": {"cell_A": [[7.983, 0.0, 0.0], [0.0, 11.289, 0.0], [0.0, 0.0, 44.8]], "symbols": "Zn Se Zn Se Zn Se Zn Se Zn Se Zn Se Zn Se Zn Se Zn Se Zn Se Zn Se Zn Se Zn Se Zn Se Zn Se Zn Se Zn Se Zn Se Zn Se Zn Se Zn Se Zn Se Zn Se Zn Se Zn Se Zn Se Zn Se Zn Se Zn Se Zn Se Zn Se Zn Se Zn Se Zn Se Zn Se Zn Se Zn Se Zn Se Zn Se Zn Se Sb Sb Sb Ni Ni Sb Sb Sb Sb Ni Ni Sb Sb Sb Sb Ni Ni Sb Sb Sb Sb Ni Ni Sb Sb Sb Sb Ni Ni Sb Sb Sb Sb Ni Ni Sb Sb Sb Sb Ni Ni Sb Sb Sb Sb Ni Ni Sb Sb Sb Sb Ni Ni Sb", "substrate_atoms": 80, "positions_from_the_learned_potential_A": [[1.99, 3.24, 7.56], [3.99, 4.36, 6.93], [0.0, 11.28, 9.0], [2.0, 1.41, 9.1], [2.0, 2.83, 11.1], [0.0, 4.25, 11.06], [0.0, 0.0, 13.07], [2.0, 1.41, 13.07], [2.0, 2.82, 15.07], [0.0, 4.23, 15.07], [0.0, 0.0, 17.06], [2.0, 1.41, 17.06], [2.0, 2.82, 19.06], [0.0, 4.23, 19.06], [0.01, 0.07, 20.98], [2.03, 1.44, 21.05], [1.97, 3.0, 22.94], [7.89, 4.26, 23.02], [7.85, 10.96, 24.78], [1.78, 1.28, 24.61], [1.99, 8.88, 7.56], [3.99, 10.0, 6.93], [0.0, 5.63, 9.0], [2.0, 7.05, 9.1], [2.0, 8.48, 11.1], [0.0, 9.9, 11.06], [0.0, 5.64, 13.07], [2.0, 7.06, 13.07], [2.0, 8.47, 15.07], [0.0, 9.88, 15.07], [0.0, 5.64, 17.06], [2.0, 7.06, 17.06], [2.0, 8.47, 19.06], [0.0, 9.88, 19.06], [7.94, 5.67, 21.01], [2.02, 7.0, 21.04], [2.09, 8.54, 22.91], [7.96, 9.72, 22.78], [0.04, 5.89, 24.74], [2.19, 7.14, 24.96], [5.98, 3.24, 7.56], [7.98, 4.36, 6.93], [3.99, 11.28, 9.0], [5.99, 1.41, 9.1], [5.99, 2.83, 11.1], [3.99, 4.25, 11.06], [3.99, 0.0, 13.07], [5.99, 1.41, 13.07], [5.99, 2.82, 15.07], [3.99, 4.23, 15.07], [3.99, 0.0, 17.06], [5.99, 1.41, 17.06], [5.99, 2.82, 19.06], [3.99, 4.23, 19.06], [4.01, 11.28, 21.07], [5.99, 1.44, 21.1], [5.98, 2.69, 23.21], [4.07, 4.23, 23.19], [3.76, 11.18, 25.39], [5.93, 1.14, 25.15], [5.98, 8.88, 7.56], [7.98, 10.0, 6.93], [3.99, 5.63, 9.0], [5.99, 7.05, 9.1], [5.99, 8.48, 11.1], [3.99, 9.9, 11.06], [3.99, 5.64, 13.07], [5.99, 7.06, 13.07], [5.99, 8.47, 15.07], [3.99, 9.88, 15.07], [3.99, 5.64, 17.06], [5.99, 7.06, 17.06], [5.99, 8.47, 19.06], [3.99, 9.88, 19.06], [4.0, 5.57, 21.08], [5.93, 7.04, 21.05], [5.9, 8.46, 23.02], [4.0, 9.96, 23.16], [4.26, 5.83, 25.03], [6.15, 7.37, 25.23], [0.22, 3.53, 37.87], [5.25, 3.53, 37.24], [2.41, 5.41, 36.36], [0.92, 3.53, 35.45], [4.91, 5.42, 35.51], [7.33, 5.41, 34.96], [4.62, 3.53, 33.85], [1.88, 3.53, 33.19], [7.2, 5.41, 32.07], [5.61, 3.54, 31.45], [1.64, 5.45, 31.49], [4.05, 5.44, 30.81], [1.34, 3.53, 29.92], [6.58, 3.54, 29.08], [3.94, 5.47, 27.86], [2.44, 3.54, 27.73], [6.38, 5.5, 27.59], [0.78, 5.21, 27.14], [0.22, 7.29, 37.87], [5.25, 7.3, 37.24], [2.41, 9.17, 36.36], [0.92, 7.29, 35.45], [4.91, 9.18, 35.51], [7.33, 9.18, 34.96], [4.62, 7.3, 33.85], [1.88, 7.3, 33.19], [7.2, 9.18, 32.07], [5.61, 7.3, 31.49], [1.65, 9.17, 31.48], [4.05, 9.18, 30.75], [1.42, 7.31, 29.75], [6.63, 7.3, 29.22], [3.98, 9.15, 27.8], [2.23, 7.36, 27.36], [6.41, 8.99, 27.44], [0.77, 9.43, 26.86], [0.22, 11.05, 37.87], [5.25, 11.06, 37.24], [2.41, 1.65, 36.36], [0.92, 11.06, 35.45], [4.91, 1.65, 35.51], [7.33, 1.65, 34.96], [4.62, 11.06, 33.85], [1.88, 11.06, 33.19], [7.2, 1.65, 32.07], [5.63, 11.04, 31.43], [1.64, 1.63, 31.52], [4.06, 1.64, 30.85], [1.37, 11.03, 29.82], [6.6, 10.98, 29.0], [4.04, 1.69, 28.0], [2.49, 11.07, 27.59], [6.46, 1.69, 27.42], [0.94, 1.73, 27.07]], "relaxed_positions_A": [[1.99, 3.24, 7.56], [3.99, 4.36, 6.93], [0.0, 11.28, 9.0], [2.0, 1.41, 9.1], [2.0, 2.83, 11.1], [0.0, 4.25, 11.06], [0.0, 0.0, 13.07], [2.0, 1.41, 13.07], [2.0, 2.82, 15.07], [0.0, 4.23, 15.07], [0.0, 0.0, 17.06], [2.0, 1.41, 17.06], [2.0, 2.82, 19.06], [0.0, 4.23, 19.06], [0.02, 0.09, 20.99], [2.03, 1.47, 21.05], [1.98, 3.01, 22.99], [7.89, 4.27, 23.04], [7.83, 10.93, 24.8], [1.77, 1.25, 24.62], [1.99, 8.88, 7.56], [3.99, 10.0, 6.93], [0.0, 5.63, 9.0], [2.0, 7.05, 9.1], [2.0, 8.48, 11.1], [0.0, 9.9, 11.06], [0.0, 5.64, 13.07], [2.0, 7.06, 13.07], [2.0, 8.47, 15.07], [0.0, 9.88, 15.07], [0.0, 5.64, 17.06], [2.0, 7.06, 17.06], [2.0, 8.47, 19.06], [0.0, 9.88, 19.06], [7.94, 5.67, 21.03], [2.02, 7.0, 21.04], [2.08, 8.54, 22.92], [7.96, 9.73, 22.76], [0.02, 5.92, 24.77], [2.19, 7.14, 24.94], [5.98, 3.24, 7.56], [7.98, 4.36, 6.93], [3.99, 11.28, 9.0], [5.99, 1.41, 9.1], [5.99, 2.83, 11.1], [3.99, 4.25, 11.06], [3.99, 0.0, 13.07], [5.99, 1.41, 13.07], [5.99, 2.82, 15.07], [3.99, 4.23, 15.07], [3.99, 0.0, 17.06], [5.99, 1.41, 17.06], [5.99, 2.82, 19.06], [3.99, 4.23, 19.06], [4.01, 11.3, 21.08], [5.99, 1.45, 21.09], [5.98, 2.68, 23.22], [4.07, 4.24, 23.19], [3.75, 11.18, 25.43], [5.93, 1.14, 25.16], [5.98, 8.88, 7.56], [7.98, 10.0, 6.93], [3.99, 5.63, 9.0], [5.99, 7.05, 9.1], [5.99, 8.48, 11.1], [3.99, 9.9, 11.06], [3.99, 5.64, 13.07], [5.99, 7.06, 13.07], [5.99, 8.47, 15.07], [3.99, 9.88, 15.07], [3.99, 5.64, 17.06], [5.99, 7.06, 17.06], [5.99, 8.47, 19.06], [3.99, 9.88, 19.06], [4.0, 5.57, 21.1], [5.93, 7.04, 21.04], [5.89, 8.48, 23.01], [3.99, 9.98, 23.14], [4.28, 5.86, 25.04], [6.14, 7.43, 25.2], [0.18, 3.51, 37.89], [5.21, 3.51, 37.25], [2.38, 5.39, 36.37], [0.88, 3.51, 35.47], [4.87, 5.4, 35.53], [7.29, 5.39, 34.98], [4.58, 3.51, 33.87], [1.84, 3.51, 33.2], [7.16, 5.39, 32.08], [5.57, 3.52, 31.49], [1.61, 5.43, 31.51], [4.03, 5.42, 30.85], [1.35, 3.51, 29.95], [6.58, 3.5, 29.14], [3.99, 5.46, 27.82], [2.47, 3.54, 27.77], [6.43, 5.44, 27.63], [0.83, 5.22, 27.17], [0.18, 7.27, 37.89], [5.21, 7.28, 37.25], [2.38, 9.15, 36.37], [0.88, 7.27, 35.47], [4.87, 9.16, 35.53], [7.29, 9.16, 34.98], [4.58, 7.28, 33.87], [1.84, 7.28, 33.2], [7.16, 9.16, 32.08], [5.59, 7.28, 31.51], [1.62, 9.15, 31.5], [4.03, 9.15, 30.81], [1.43, 7.29, 29.78], [6.63, 7.3, 29.22], [4.01, 9.14, 27.82], [2.28, 7.36, 27.4], [6.43, 9.0, 27.43], [0.81, 9.42, 26.86], [0.18, 11.03, 37.89], [5.21, 11.04, 37.25], [2.38, 1.63, 36.37], [0.88, 11.04, 35.47], [4.87, 1.63, 35.53], [7.29, 1.63, 34.98], [4.58, 11.04, 33.87], [1.84, 11.04, 33.2], [7.16, 1.63, 32.08], [5.6, 11.02, 31.45], [1.6, 1.61, 31.54], [4.03, 1.62, 30.92], [1.37, 11.01, 29.84], [6.59, 10.99, 29.0], [4.07, 1.7, 28.04], [2.52, 11.08, 27.63], [6.48, 1.7, 27.41], [0.97, 1.74, 27.08]], "largest_force_eV_per_A": 0.016}, "run_times": ["structure search with the learned potential PET-MAD and D3 (134 atoms): 207 s on 16 vCPUs (AMD EPYC).", "r²SCAN+rVV10 potentials and edges of a bulk crystal in our DFT code (2 atoms): 5 s on 16 vCPUs (Intel Xeon).", "HSE06 band edges of a bulk crystal in our DFT code (2 atoms): 6 s on 16 vCPUs (AMD EPYC).", "r²SCAN+rVV10 relaxation of a slab in our DFT code, 7 runs (54 to 134 atoms): 47 to 427 s each on 16 vCPUs (AMD EPYC).", "r²SCAN+rVV10 single point of a slab in our DFT code, 7 runs (54 to 134 atoms): 43 to 468 s each on 16 vCPUs (AMD EPYC, Intel Xeon)."]}